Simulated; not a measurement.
{"property": "how strain changes a point defect's energies", "host": "zircon-type HfSiO4", "formula": "HfSiO4", "defect": "Bi on a site of Hf", "symbol": "Bi_Hf", "method": "Plane-wave PAW DFT, in a supercell of 180 sites with one k-point away from Γ, Gaussian smearing of 0.01 eV and no symmetry, at 0 K and without vibrations, dispersion or spin–orbit coupling. Each charge starts from its own lowest site, structure and spin, which a search of many sites, rebonded shapes and random moves had found in r²SCAN and HSE06, without strain. HSE06 relaxed the atoms to 0.005 eV/Å without strain, and to 0.01 at each strain of the series. DD-r²SCAN and r²SCAN each moved the atoms again, without strain. Each method has its own lattice and elastic constants, and its cutoff's middle is 510 eV in HSE06, 570 eV in DD-r²SCAN and 570 eV in r²SCAN. DD-r²SCAN is a dielectric-dependent global hybrid on r²SCAN, whose 26.9% of exact exchange is the inverse of r²SCAN's optical permittivity. Each relaxed cell was searched for lower electronic states, with an open shell's net spin held. A strained one starts from the unstrained structure and magnetic order, so another form may come lower under strain. Dipoles come from the stress less the perfect supercell's, averaged over the defect's own symmetry. Charged formation energies have Kumagai and Oba's correction, with r²SCAN's static permittivity and its slope in the strain. Their dipoles take the band edge's own slope, in place of the program's estimated offset.", "known_error": "Against measurements, and as a share of their mean size, HSE06 missed the volumes of 12 dopants in Si, Ge, GaAs and diamond by 20% on average, the pressure shifts of 16 levels in Si, Ge, GaAs and InP by 19%, and the traceless dipoles of 6 defects in Si and diamond by 26%, with every clear sign right. Most of those levels' shifts are largely the band's own. No other host was checked, and so no oxide or nitride.", "definitions": "Strain and stress are positive in tension. The conventional cell's a lies along x and its b in the plane of x and y, and tensors are listed as xx, yy, zz, yz, xz and xy. The elastic dipole is minus the formation energy's slope in the strain, with the atoms' chemical potentials fixed. The relaxation volume is that energy's slope in the pressure, where 1 Å³ is 6.24 meV/GPa. It's the crystal's change of volume at a fixed number of sites. An atom's listed neighbours are only its nearest, and may leave out bonds that are over about a tenth longer. A charged defect's values depend on where its electrons go, and have the Fermi level tied to the valence band's top unless they name the conduction band. Where a strain splits either edge, dipoles and slopes take its mean, while the series takes the highest valence state and the lowest conduction one. Under biaxial strain the crystal is a film on the named plane with a free face, and under uniaxial stress a bar along the named direction with free sides, both by linear elasticity. The values hold only for the printed form and its copies under the host's symmetry. Any form on an unlike site or along an unlike bond wasn't strained, though it can lie close in energy and have slopes of the other sign.", "notes": ["All the methods share a supercell and k-point that needn't have the host's symmetry. Where an unpaired electron has nearly equal orbitals to choose from, that can pick one or turn the dipole."], "host_crystal": {"space_group": "I4_1/amd", "a_b_c_Å": {"HSE06": [6.591, 6.591, 5.958], "DD-r²SCAN": [6.552, 6.552, 5.937], "r²SCAN": [6.581, 6.581, 5.971]}, "volume_per_atom_Å3": {"HSE06": 10.78, "DD-r²SCAN": 10.62, "r²SCAN": 10.78}, "bulk_modulus_GPa": {"HSE06": 231, "DD-r²SCAN": 248, "r²SCAN": 235}, "elastic_constants_in_HSE06_GPa": {"C11": 438, "C12": 66, "C13": 155, "C33": 507, "C44": 116, "C66": 53}, "band_gap_eV": {"HSE06": 7.24, "DD-r²SCAN": 8.67, "r²SCAN": 5.99}, "gap_under_pressure_meV_per_GPa": {"HSE06": 24.6, "DD-r²SCAN": 24.3, "r²SCAN": 24.8}, "dipole_to_add_per_unit_charge_for_the_conduction_band_in_HSE06_eV": [5.8, 5.8, 5.3, 0.0, 0.0, 0.0]}, "states": [{"charge": 1, "net_spin_μB": 0, "structure_in_HSE06": {"point_group_within_0.1_Å": "-42m", "in_words": "One Bi has 8 O at 2.12 to 2.26 Å, and lies on a site of Hf, which in the perfect crystal has 8 neighbours at a mean 2.19 Å.", "nearest_atoms_Å": ["Bi 0.00 0.00 0.00", "O 0.00 2.09 -0.39", "O 2.09 0.00 0.39", "O -2.09 0.00 0.39", "O 0.00 -2.09 -0.39", "O 0.00 -1.21 1.91", "O 1.21 0.00 -1.91", "O 0.00 1.21 1.91", "O -1.21 0.00 -1.91"]}, "Bader_charges_and_volumes_in_HSE06": "Bi +2.83 e and 11.1 Å³; the perfect host's Hf +2.85 e and 9.4 Å³; the perfect host's O -1.54 e and 13.1 Å³; the perfect host's Si +3.30 e and 2.8 Å³", "elastic_dipole_eV": {"HSE06": [1.6, 1.6, 4.4, 0.0, 0.0, 0.0], "DD-r²SCAN": [0.5, 0.5, 3.5, 0.0, 0.0, 0.0], "r²SCAN": [3.3, 3.3, 6.3, 0.0, 0.0, 0.0]}, "relaxation_volume_Å3": {"HSE06": 1.5, "DD-r²SCAN": 0.8, "r²SCAN": 2.7}, "relaxation_volume_with_the_Fermi_level_at_the_conduction_band_Å3": {"HSE06": 5.5, "DD-r²SCAN": 4.6, "r²SCAN": 6.7}, "slopes_of_the_formation_energy": {"meV_per_%_of_biaxial_strain": {"(0 0 1)": {"HSE06": -5, "DD-r²SCAN": 12, "r²SCAN": -28}}, "meV_per_%_of_strain_under_uniaxial_stress": {"[1 0 0]": {"HSE06": -2, "DD-r²SCAN": 6, "r²SCAN": -13}}}}, {"charge": 0, "net_spin_μB": 1, "structure_in_HSE06": {"point_group_within_0.04_Å": "-42m", "in_words": "One Bi has 8 O at 2.21 to 2.35 Å, and lies on a site of Hf, which in the perfect crystal has 8 neighbours at a mean 2.19 Å. The largest moments, in μB, are 0.26 on Bi.", "nearest_atoms_Å": ["Bi 0.00 0.00 0.00", "O 0.00 2.18 -0.38", "O 2.18 0.00 0.38", "O -2.18 0.00 0.38", "O 0.00 -2.18 -0.38", "O 0.00 -1.25 1.99", "O 1.25 0.00 -1.99", "O 0.00 1.25 1.99", "O -1.25 0.00 -1.99"]}, "Bader_charges_and_volumes_in_HSE06": "Bi +2.46 e and 12.8 Å³", "elastic_dipole_eV": {"HSE06": [11.1, 11.1, 13.0, 0.0, 0.0, 0.0], "DD-r²SCAN": [10.9, 10.9, 12.9, 0.0, 0.0, 0.0], "r²SCAN": [12.3, 12.3, 14.1, 0.0, 0.0, 0.0]}, "relaxation_volume_Å3": {"HSE06": 8.0, "DD-r²SCAN": 7.3, "r²SCAN": 8.7}, "slopes_of_the_formation_energy": {"meV_per_%_of_biaxial_strain": {"(0 0 1)": {"HSE06": -143, "DD-r²SCAN": -140, "r²SCAN": -158}}, "meV_per_%_of_strain_under_uniaxial_stress": {"[1 0 0]": {"HSE06": -68, "DD-r²SCAN": -66, "r²SCAN": -75}}}}, {"charge": -1, "net_spin_μB": 0, "structure_in_HSE06": {"point_group_within_0.1_Å": "-42m", "in_words": "One Bi has 8 O at 2.28 to 2.43 Å, and lies on a site of Hf, which in the perfect crystal has 8 neighbours at a mean 2.19 Å.", "nearest_atoms_Å": ["Bi 0.00 0.00 0.00", "O -0.01 2.25 -0.37", "O 2.25 0.01 0.37", "O -2.25 -0.01 0.37", "O 0.01 -2.25 -0.37", "O 0.00 -1.28 2.06", "O 1.28 0.00 -2.06", "O 0.00 1.28 2.06", "O -1.28 0.00 -2.06"]}, "Bader_charges_and_volumes_in_HSE06": "Bi +2.18 e and 14.3 Å³", "elastic_dipole_eV": {"HSE06": [20.8, 20.8, 22.0, 0.0, 0.0, 0.0], "DD-r²SCAN": [21.9, 21.9, 22.8, 0.0, 0.0, 0.0], "r²SCAN": [21.3, 21.3, 22.3, 0.0, 0.0, 0.0]}, "relaxation_volume_Å3": {"HSE06": 14.6, "DD-r²SCAN": 14.2, "r²SCAN": 14.7}, "relaxation_volume_with_the_Fermi_level_at_the_conduction_band_Å3": {"HSE06": 10.7, "DD-r²SCAN": 10.4, "r²SCAN": 10.7}, "slopes_of_the_formation_energy": {"meV_per_%_of_biaxial_strain": {"(0 0 1)": {"HSE06": -282, "DD-r²SCAN": -298, "r²SCAN": -288}}, "meV_per_%_of_strain_under_uniaxial_stress": {"[1 0 0]": {"HSE06": -134, "DD-r²SCAN": -141, "r²SCAN": -137}}}}], "levels": [{"transition": "(+1/0)", "above_the_valence_band_eV": {"HSE06": 1.87, "DD-r²SCAN": 2.7, "r²SCAN": 1.12}, "growth_of_its_distance_from_the_valence_band_meV_per_GPa": {"HSE06": 40, "DD-r²SCAN": 41, "r²SCAN": 37}, "growth_of_its_distance_from_the_conduction_band_meV_per_GPa": {"HSE06": -16, "DD-r²SCAN": -17, "r²SCAN": -12}}, {"transition": "(0/-1)", "above_the_valence_band_eV": {"HSE06": 2.05, "DD-r²SCAN": 2.86, "r²SCAN": 1.4}, "growth_of_its_distance_from_the_valence_band_meV_per_GPa": {"HSE06": 42, "DD-r²SCAN": 43, "r²SCAN": 38}, "growth_of_its_distance_from_the_conduction_band_meV_per_GPa": {"HSE06": -17, "DD-r²SCAN": -19, "r²SCAN": -13}}], "agreement_of_the_methods": "Each of the defect's volumes and slopes has 3 methods. Of the 15 that aren't close to zero, they differ on the sign of 2 (the biaxial slope for the charge +1 on (0 0 1) and the uniaxial slope for the charge +1 on [1 0 0]), and their range is a median 13% of the largest size. They agree on the order of the charges' volumes.", "series_in_HSE06": {"hydrostatic_pressure": {"volume_change_%": [-1.5, 0.0, 1.5], "pressure_GPa": [3.61, 0.0, -3.33], "band_gap_eV": [7.323, 7.238, 7.152], "charge_+1": {"change_in_formation_energy_meV": [33, 0, -34], "the_same_at_the_conduction_band_meV": [118, 0, -120], "mean_distance_from_Bi_to_its_8_nearest_O_Å": [2.18, 2.193, 2.205]}, "charge_0": {"change_in_formation_energy_meV": [174, 0, -172], "mean_distance_from_Bi_to_its_8_nearest_O_Å": [2.266, 2.279, 2.293]}, "charge_-1": {"change_in_formation_energy_meV": [320, 0, -314], "mean_distance_from_Bi_to_its_8_nearest_O_Å": [2.343, 2.356, 2.369]}, "(+1/0)_above_the_valence_band_eV": [2.007, 1.866, 1.728], "(0/-1)_above_the_valence_band_eV": [2.192, 2.046, 1.903]}, "biaxial_strain_on_(0 0 1)": {"strain_%": [-2.0, -1.0, 0.0, 1.0, 2.0], "stress_GPa": [-9.11, -4.33, 0.0, 3.88, 7.31], "volume_change_per_unit_strain": 1.39, "band_gap_eV": [7.374, 7.32, 7.238, 7.15, 7.062], "rise_of_the_valence_top_beyond_its_mean_slope_meV": [-2, 1, 0, 5, 11], "charge_+1": {"change_in_formation_energy_meV": [2, 5, 0, -3, -11], "the_same_at_the_conduction_band_meV": [137, 87, 0, -92, -187], "mean_distance_from_Bi_to_its_8_nearest_O_Å": [2.177, 2.184, 2.193, 2.201, 2.21]}, "charge_0": {"change_in_formation_energy_meV": [293, 145, 0, -141, -277], "mean_distance_from_Bi_to_its_8_nearest_O_Å": [2.262, 2.27, 2.279, 2.289, 2.299]}, "charge_-1": {"change_in_formation_energy_meV": [595, 288, 0, -277, -540], "mean_distance_from_Bi_to_its_8_nearest_O_Å": [2.337, 2.346, 2.356, 2.366, 2.376]}, "(+1/0)_above_the_valence_band_eV": [2.158, 2.005, 1.866, 1.729, 1.599], "(0/-1)_above_the_valence_band_eV": [2.348, 2.189, 2.046, 1.909, 1.784]}, "uniaxial_stress_along_[1 0 0]": {"strain_%": [-1.0, 0.0, 1.0], "stress_GPa": [-4.05, 0.0, 3.74], "volume_change_per_unit_strain": 0.66, "band_gap_eV": [7.277, 7.238, 7.197], "charge_+1": {"change_in_formation_energy_meV": [3, 0, -2], "the_same_at_the_conduction_band_meV": [41, 0, -43], "mean_distance_from_Bi_to_its_8_nearest_O_Å": [2.189, 2.193, 2.197]}, "charge_0": {"change_in_formation_energy_meV": [69, 0, -67], "mean_distance_from_Bi_to_its_8_nearest_O_Å": [2.275, 2.279, 2.284]}, "charge_-1": {"change_in_formation_energy_meV": [136, 0, -132], "mean_distance_from_Bi_to_its_8_nearest_O_Å": [2.351, 2.356, 2.361]}, "(+1/0)_above_the_valence_band_eV": [1.932, 1.866, 1.801], "(0/-1)_above_the_valence_band_eV": [2.114, 2.046, 1.981]}}, "run_times": ["HSE06 relaxation and search for lower states of the perfect supercell, in the DFT code (180 atoms): 38 s on one H200.", "HSE06 relaxation and search for lower states, in the DFT code, 3 runs (180 atoms): 39 to 47 s each on one H100.", "HSE06 relaxations and searches for lower states under strain of the perfect supercell, in the DFT code, 3 runs (180 atoms): 69 to 143 s each on one H200.", "HSE06 relaxations and searches for lower states under strain, in the DFT code, 3 runs (180 atoms): 206 to 291 s each on one H100.", "DD-r²SCAN relaxation and search for lower states of the perfect supercell, in the DFT code (180 atoms): 55 s on one H200.", "DD-r²SCAN relaxation and search for lower states, in the DFT code, 3 runs (180 atoms): 53 to 63 s each on one H100.", "r²SCAN relaxation and search for lower states of the perfect supercell, in the DFT code (180 atoms): 201 s on 16 vCPUs (AMD EPYC).", "r²SCAN relaxation and search for lower states, in the DFT code, 3 runs (180 atoms): 237 to 484 s each on 16 vCPUs (Intel Xeon)."]}